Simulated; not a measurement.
{"material": "Ia-3d Y₃Al₅O₁₂(100) on Fm-3m CaSe(100)", "family": "junctions of semiconductors and insulators", "design": {"substrate": "CaSe", "film": "Y3Al5O12", "fit": 1}, "method": "One abrupt interface between two stoichiometric slabs in vacuum, at 0 K, with the film strained to the substrate. Indices are on the axes of each space group's standard setting. Each crystal was relaxed beforehand in r²SCAN+rVV10 in VASP. The learned potential PET-MAD ranked its faces and endings, and with D3 chose the arrangement, and but for magnetic metals and some other magnets set the film's thinning and inner displacements and each slab's far face, which DFT holds as they are. r²SCAN+rVV10 in our DFT code (PAW, 480 eV, dipole correction) relaxed up to 6 Å on each side of the interface, and the same atoms of each slab alone, for up to three pairs of endings. The values are those of the pair with the highest work of separation less the cost of its two cuts, which is the potential's less what the bare slabs gain in DFT. Band edges are those of the unstrained bulk crystals in HSE06, plus any spin–orbit shift from r²SCAN in VASP, lined up by the atoms' potentials in each slab's middle, and followed to the interface along any field there.", "check_against_measurements": {"summary": "The valence offsets were compared with published measurements on 103 pairs, whatever face was measured, and the conduction offsets on 40, many of them derived from measured gaps. They were 0.91 and 0.93 eV off (root mean square). Half of the valence offsets were within 0.38 eV, but 19 missed by over 1 eV, and the worst by 3.9 eV. Sorted afterwards, those with a face that is said to be made neutral by a partly filled plane, or with a warning of a field, did no better than predicting no change, and those with a gap of over 6 eV were about 1.2 eV off. The work and the dipole are unchecked. About a fifth of the library was added after this comparison: most of its magnets, ordered alloys and semimetals, every crystal of over 24 atoms, and those with Pr, Nd or a noble gas.", "properties": {"valence offset": {"bar": "missed, with a mean error in a change of 0.92 eV, against a bar of 0.35 and 1.76 for predicting no change", "least_change_taken_as_resolved": "0.95 eV"}, "conduction offset": {"bar": "missed, with a mean error in a change of 0.70 eV, against a bar of 0.35 and 1.42 for predicting no change", "least_change_taken_as_resolved": "0.95 eV"}}}, "known_limit": "Our DFT code often warns that a k-mesh, which is shifted off Γ, lacks the crystal's symmetry. For 107 bulk crystals with that warning, the HSE06 gaps were within 0.1 eV of VASP's. Its effect on the slabs is untested.", "warnings": ["Only those faces of Y₃Al₅O₁₂ that have small cells were tried, so it may have one of lower energy.", "Nothing tests how far the two crystals would react in time, or whether this interface could be grown. Other faces, endings or oxygen contents can give very different values."], "caution": "Some of these results are doubtful; see the notes after them.", "substrate": {"formula": "CaSe", "space_group": "Fm-3m", "lattice_lengths_A": [5.92, 5.92, 5.92], "face": "(100)", "cells_in_the_ending": 1, "outer_planes_before_relaxing": "CaSe, CaSe at 3.0 Å", "on_the_relaxed_bare_face": "each element's outermost atom lies at a depth of 0.0 Å for Se and 0.1 Å for Ca", "hse06_gap_eV": 2.85, "r2scan_rvv10_gap_without_spin_orbit_coupling_eV": 2.46, "spin_orbit_coupling_included": true, "bare_ionisation_energy_eV": 5.03, "bare_electron_affinity_eV": 2.19}, "film": {"formula": "Y3Al5O12", "space_group": "Ia-3d", "lattice_lengths_A": [11.98, 11.98, 11.98], "face": "(100)", "cells_in_the_ending": 1, "outer_planes_before_relaxing": "YAlO, O₃ at 0.6 Å, O₈ at 1.3 Å, Y₄Al₈ at 1.8 Å (the cut goes through a plane of Y₂Al₂O₄, and leaves it partly filled, with YAlO)", "on_the_relaxed_bare_face": "each element's outermost atom lies at a depth of 0.0 Å for O, 0.2 Å for Y and 0.7 Å for Al", "note": "The lattice lengths are the unstrained crystal's, and the bare levels the strained film's.", "hse06_gap_eV": 6.25, "r2scan_rvv10_gap_without_spin_orbit_coupling_eV": 5.06, "spin_orbit_coupling_included": true, "bare_ionisation_energy_eV": 7.79, "bare_electron_affinity_eV": 1.54}, "fit": "1 cell of Y₃Al₅O₁₂(100) on 8 of CaSe(100), with [010] along [001], in 140.2 Å² and 392 atoms; the film is strained by −1.2% and −1.2% in the plane and +0.9% along its normal", "values": {"valence_offset_eV": -2.81, "conduction_offset_eV": 0.59, "work_of_separation_J_per_m2": 0.93, "shortest_distance_across_A": 2.14, "interface_dipole_eV": -0.06, "alignment": "straddling (type I), with the lower conduction edge in CaSe and the higher valence edge in CaSe"}, "standard_errors": {}, "definitions": {"valence_offset_eV": "The film's valence edge less the substrate's.", "conduction_offset_eV": "The film's conduction edge less the substrate's.", "work_of_separation_J_per_m2": "The energy to part the interface into two relaxed slabs, with the film still strained.", "shortest_distance_across_A": "The shortest distance between an atom of the substrate and one of the film.", "interface_dipole_eV": "How far joining raises the film's levels against the substrate's, from where a common vacuum level puts them."}, "search": ["the learned potential PET-MAD, with D3's dispersion, relaxed 32 placings, and has a work of separation of 0.98 J/m² for this one", "CaSe ends, before relaxing and in one cell of its face, in CaSe, CaSe at 3.0 Å", "Y₃Al₅O₁₂ ends, before relaxing and in one cell of its face, in YAlO, O₃ at 0.6 Å, O₈ at 1.3 Å, Y₄Al₈ at 1.8 Å (the cut goes through a plane of Y₂Al₂O₄, and leaves it partly filled, with YAlO)"], "other_endings": [], "bonding": "shortest distance across 2.14 Å (O–Ca, the film's atom first); contacts within 1.17 times their covalent radii and 0.7 Å of both atoms' shortest: O–Ca 2.9 per nm² at 2.14–2.37 Å, Al–Se 0.7 per nm² at 2.37 Å, Y–Se 0.7 per nm² at 2.71 Å", "structure": {"cell_A": [[8.373, 8.373, 0.0], [-8.373, 8.373, 0.0], [0.0, 0.0, 56.0]], "symbols": "Ca Se Ca Se Ca Se Ca Se Ca Se Ca Se Ca Se Ca Se Ca Se Ca Se Ca Se Ca Se Ca Se Ca Se Ca Se Ca Se Ca Se Ca Se Ca Se Ca Se Ca Se Ca Se Ca Se Ca Se Ca Se Ca Se Ca Se Ca Se Ca Se Ca Se Ca Se Ca Se Ca Se Ca Se Ca Se Ca Se Ca Se Ca Se Ca Se Ca Se Ca Se Ca Se Ca Se Ca Se Ca Se Ca Se Ca Se Ca Se Ca Se Ca Se Ca Se Ca Se Ca Se Ca Se Ca Se Ca Se O Y Al O O O O O O O O O O O Y Y Y Y Al Al Al Al Al Al Al Al O O O O O O O O O O O O Y Y Al Al O O O O O O O O O O O O Y Y Y Y Al Al Al Al Al Al Al Al O O O O O O O O O O O O Y Y Al Al O O O O O O O O O O O O Y Y Y Y Al Al Al Al Al Al Al Al O O O O O O O O O O O O Y Y Al Al O O O O O O O O O O O O Y Y Y Y Al Al Al Al Al Al Al Al O O O O O O O O O O O O Y Y Al Al O O O O O O O O O O O O Y Y Y Y Al Al Al Al Al Al Al Al O O O O O O O O O O O O Y Y Al Al O O O O O O O O O O O O Y Y Y Y Al Al Al Al Al Al Al Al O O O O O O O O O O O O Y Y Al Al O O O O O O O O O O O O Y Y Y Y Al Al Al Al Al Al Al Al O O O O O O O O O O O Y Al O", "substrate_atoms": 112, "positions_from_the_learned_potential_A": [[4.19, 12.56, 7.58], [-2.09, 6.28, 7.47], [-2.09, 6.28, 10.44], [4.18, 12.56, 10.48], [-4.19, 4.19, 13.41], [-2.09, 6.28, 13.41], [-2.09, 6.28, 16.37], [-4.19, 4.19, 16.37], [-4.19, 4.19, 19.33], [-2.09, 6.28, 19.33], [-2.09, 6.29, 22.16], [4.17, 12.51, 22.25], [4.22, 12.52, 25.09], [-2.17, 6.2, 24.92], [-4.19, 8.37, 7.58], [-2.09, 10.46, 7.47], [-2.09, 10.47, 10.44], [-4.19, 8.37, 10.48], [-4.19, 8.37, 13.41], [-2.09, 10.47, 13.41], [-2.09, 10.47, 16.37], [-4.19, 8.37, 16.37], [-4.19, 8.37, 19.33], [-2.09, 10.47, 19.33], [-2.15, 10.44, 22.38], [-4.21, 8.34, 22.3], [-4.3, 8.37, 25.4], [-2.19, 10.44, 25.36], [0.0, 16.74, 7.58], [-6.28, 10.46, 7.47], [-6.28, 10.47, 10.44], [8.37, 8.37, 10.48], [0.0, 0.0, 13.41], [2.09, 2.09, 13.41], [2.09, 2.09, 16.37], [0.0, 0.0, 16.37], [0.0, 0.0, 19.33], [2.09, 2.09, 19.33], [-6.27, 10.46, 22.32], [0.0, 16.72, 22.33], [-8.29, 8.37, 25.29], [2.08, 2.1, 25.21], [0.0, 4.19, 7.58], [2.09, 6.28, 7.47], [2.09, 6.28, 10.44], [-0.0, 4.19, 10.48], [0.0, 4.19, 13.41], [2.09, 6.28, 13.41], [2.09, 6.28, 16.37], [0.0, 4.19, 16.37], [0.0, 4.19, 19.33], [2.09, 6.28, 19.33], [2.11, 6.29, 22.34], [0.02, 4.22, 22.3], [0.15, 4.25, 25.38], [2.25, 6.43, 25.3], [0.0, 8.37, 7.58], [2.09, 10.46, 7.47], [2.09, 10.47, 10.44], [-0.0, 8.37, 10.48], [0.0, 8.37, 13.41], [2.09, 10.47, 13.41], [2.09, 10.47, 16.37], [0.0, 8.37, 16.37], [0.0, 8.37, 19.33], [2.09, 10.47, 19.33], [2.05, 10.48, 22.22], [0.01, 8.4, 22.26], [-0.01, 8.37, 25.23], [2.12, 10.48, 25.3], [0.0, 12.56, 7.58], [2.09, 14.65, 7.47], [-6.28, 6.28, 10.44], [-0.0, 12.56, 10.48], [0.0, 12.56, 13.41], [2.09, 14.65, 13.41], [-6.28, 6.28, 16.37], [0.0, 12.56, 16.37], [0.0, 12.56, 19.33], [2.09, 14.65, 19.33], [2.08, 14.64, 22.36], [-0.02, 12.53, 22.3], [-0.18, 12.6, 25.28], [2.08, 14.51, 25.36], [-4.19, 12.56, 7.58], [-2.09, 14.65, 7.47], [-2.09, 14.65, 10.44], [4.18, 4.19, 10.48], [4.19, 4.19, 13.41], [6.28, 6.28, 13.41], [6.28, 6.28, 16.37], [4.19, 4.19, 16.37], [4.19, 4.19, 19.33], [6.28, 6.28, 19.33], [-2.08, 14.64, 22.33], [4.19, 4.2, 22.3], [4.12, 4.16, 25.28], [6.26, 6.31, 25.33], [4.19, 8.37, 7.58], [6.28, 10.46, 7.47], [-2.09, 2.09, 10.44], [4.18, 8.37, 10.48], [4.19, 8.37, 13.41], [6.28, 10.47, 13.41], [6.28, 10.47, 16.37], [4.19, 8.37, 16.37], [4.19, 8.37, 19.33], [6.28, 10.47, 19.33], [-2.01, 2.12, 22.34], [4.2, 8.43, 22.24], [4.34, 8.36, 25.04], [-2.02, 2.11, 25.38], [-4.16, 11.18, 48.41], [2.15, 2.46, 48.53], [-2.38, 7.62, 48.1], [-3.89, 8.5, 48.51], [0.31, 3.67, 48.4], [0.51, 12.57, 48.35], [3.2, 5.68, 47.8], [-2.65, 3.41, 47.71], [1.04, 15.49, 47.63], [-1.6, 9.33, 47.71], [6.74, 7.97, 47.42], [-3.24, 6.14, 47.46], [-0.71, 7.02, 47.63], [-2.44, 13.33, 47.32], [-0.91, 11.67, 47.16], [1.03, 5.39, 47.14], [5.34, 9.64, 46.97], [-5.21, 7.43, 47.02], [-0.01, 8.55, 46.86], [0.01, 0.08, 46.94], [-4.06, 4.28, 46.96], [-4.06, 12.6, 47.14], [1.05, 13.75, 47.27], [-0.99, 3.37, 47.22], [3.33, 6.8, 46.48], [-3.33, 9.84, 47.32], [-6.65, 9.43, 46.9], [3.51, 11.02, 46.74], [0.8, 10.08, 46.67], [2.45, 3.56, 46.66], [-3.21, 11.19, 46.19], [2.78, 13.64, 46.7], [-0.84, 1.77, 46.51], [1.64, 7.43, 46.38], [4.42, 7.96, 45.9], [-0.03, 13.45, 45.85], [-3.52, 8.48, 45.93], [-0.65, 4.56, 45.92], [-2.05, 6.38, 45.54], [-1.96, 14.78, 45.84], [2.16, 10.61, 45.71], [2.07, 2.24, 45.58], [-0.7, 8.28, 45.21], [-3.44, 4.55, 45.24], [4.16, 5.36, 45.41], [-0.09, 16.27, 45.23], [-0.9, 11.22, 44.67], [1.5, 5.32, 44.64], [-5.66, 7.52, 44.71], [5.25, 10.06, 44.69], [0.82, 2.65, 44.42], [2.56, 9.37, 44.45], [-5.05, 10.18, 44.43], [1.77, 11.89, 44.48], [-1.02, 1.19, 44.02], [1.08, 7.5, 44.02], [-3.06, 11.71, 44.08], [-5.23, 5.37, 44.05], [-4.14, 8.57, 44.12], [0.05, 12.72, 44.12], [0.03, 4.33, 44.07], [4.24, 8.55, 44.06], [-3.1, 3.31, 44.04], [3.12, 5.4, 43.99], [-1.01, 9.6, 44.06], [-7.28, 7.47, 44.03], [-0.78, 5.99, 43.68], [5.9, 7.73, 43.7], [-3.31, 6.88, 43.72], [-1.67, 13.55, 43.75], [1.03, 14.22, 43.4], [-1.47, 3.37, 43.43], [-2.66, 9.56, 43.44], [3.22, 7.05, 43.41], [-7.65, 8.7, 42.84], [3.54, 4.19, 42.84], [4.06, 12.04, 42.85], [0.21, 9.21, 42.85], [2.14, 2.26, 42.56], [2.13, 10.63, 42.56], [6.32, 6.44, 42.56], [-2.05, 6.44, 42.56], [4.06, 9.22, 42.28], [0.21, 12.04, 42.28], [-4.83, 8.7, 42.28], [0.72, 4.18, 42.28], [-5.13, 5.86, 41.67], [-2.64, 11.74, 41.67], [1.02, 7.03, 41.67], [6.91, 9.52, 41.67], [-1.64, 7.72, 41.42], [5.05, 6.02, 41.42], [-0.78, 15.23, 41.42], [-2.47, 5.16, 41.42], [-1.01, 3.3, 41.05], [1.09, 13.77, 41.05], [-3.09, 9.58, 41.05], [3.18, 7.49, 41.05], [0.04, 0.16, 41.05], [0.04, 8.53, 41.05], [4.23, 4.35, 41.05], [-4.15, 4.35, 41.05], [1.08, 5.39, 41.05], [-1.0, 11.68, 41.05], [-5.19, 7.5, 41.05], [5.27, 9.57, 41.05], [1.72, 9.35, 40.68], [-4.97, 11.05, 40.68], [0.86, 1.84, 40.68], [2.55, 11.9, 40.68], [5.21, 11.21, 40.43], [2.72, 5.33, 40.43], [-0.94, 10.04, 40.43], [-6.83, 7.55, 40.43], [-3.98, 7.85, 39.82], [-0.12, 5.03, 39.82], [4.91, 8.37, 39.82], [-0.64, 12.89, 39.82], [6.32, 6.44, 39.54], [-2.05, 6.44, 39.54], [2.13, 2.26, 39.54], [2.13, 10.63, 39.54], [7.73, 8.37, 39.26], [-3.46, 12.89, 39.26], [-3.98, 5.03, 39.25], [-0.13, 7.86, 39.25], [-0.94, 2.85, 38.65], [1.55, 13.7, 38.65], [2.72, 7.56, 38.65], [-3.16, 10.04, 38.65], [0.86, 11.04, 38.4], [-5.82, 9.36, 38.4], [3.41, 10.22, 38.4], [1.72, 3.53, 38.4], [-1.01, 9.59, 38.03], [-7.28, 7.48, 38.03], [-3.1, 3.3, 38.03], [3.18, 5.4, 38.03], [4.23, 8.54, 38.03], [0.04, 4.35, 38.03], [0.04, 12.72, 38.03], [-4.15, 8.54, 38.03], [-3.11, 11.68, 38.03], [-5.18, 5.39, 38.03], [-1.0, 1.21, 38.03], [1.08, 7.49, 38.03], [-0.78, 14.4, 37.66], [-2.47, 7.71, 37.66], [5.04, 6.86, 37.66], [-1.64, 5.17, 37.66], [1.02, 5.85, 37.41], [-1.47, 11.74, 37.41], [5.73, 9.51, 37.41], [-5.13, 7.03, 37.41], [0.73, 8.7, 36.8], [3.54, 12.56, 36.8], [-4.31, 12.04, 36.8], [0.21, 0.84, 36.8], [2.14, 10.63, 36.52], [2.13, 2.26, 36.52], [-2.05, 6.44, 36.52], [6.32, 6.44, 36.52], [-4.31, 9.22, 36.23], [0.21, 3.66, 36.23], [3.55, 8.7, 36.23], [0.72, 12.55, 36.23], [3.25, 5.86, 35.62], [-2.64, 3.37, 35.62], [1.02, 15.4, 35.62], [-1.46, 9.52, 35.63], [6.73, 7.72, 35.37], [-3.32, 6.02, 35.37], [-0.78, 6.86, 35.37], [-2.47, 13.54, 35.38], [-1.01, 11.67, 35.0], [1.09, 5.4, 35.01], [5.28, 9.58, 35.0], [-5.2, 7.49, 35.01], [0.04, 8.54, 35.01], [0.04, 0.16, 35.01], [-4.15, 4.35, 35.0], [4.23, 4.35, 35.0], [1.08, 13.76, 35.0], [-1.0, 3.31, 35.01], [3.18, 7.5, 35.0], [-3.1, 9.57, 35.01], [-6.65, 9.35, 34.64], [3.41, 11.05, 34.63], [0.86, 10.21, 34.64], [2.55, 3.53, 34.64], [-3.17, 11.21, 34.39], [2.72, 13.7, 34.38], [-0.94, 1.67, 34.39], [1.54, 7.55, 34.38], [4.39, 7.85, 33.78], [-0.12, 13.41, 33.78], [-3.47, 8.37, 33.78], [-0.64, 4.52, 33.78], [-2.05, 6.44, 33.49], [6.32, 6.44, 33.49], [2.13, 10.63, 33.49], [2.13, 2.25, 33.49], [-0.64, 8.37, 33.21], [-3.46, 4.51, 33.21], [4.4, 5.03, 33.21], [-0.13, 16.23, 33.21], [-0.93, 11.22, 32.59], [1.54, 5.33, 32.62], [-5.64, 7.54, 32.64], [5.22, 10.01, 32.58], [0.86, 2.68, 32.34], [2.57, 9.36, 32.36], [-4.97, 10.21, 32.33], [1.72, 11.91, 32.36], [-0.96, 1.22, 32.03], [1.06, 7.46, 32.0], [-3.1, 11.68, 32.03], [-5.2, 5.41, 32.04], [-4.16, 8.56, 31.96], [0.03, 12.75, 31.97], [0.06, 4.32, 31.96], [4.22, 8.48, 32.02], [-3.08, 3.3, 32.04], [3.17, 5.39, 32.02], [-0.99, 9.58, 31.97], [-7.27, 7.49, 32.03], [-0.79, 5.99, 31.63], [5.88, 7.69, 31.59], [-3.36, 6.83, 31.65], [-1.64, 13.58, 31.59], [1.06, 14.24, 31.36], [-1.48, 3.34, 31.32], [-2.64, 9.57, 31.34], [3.2, 7.02, 31.37], [-7.61, 8.72, 30.86], [3.56, 4.18, 30.83], [4.05, 11.96, 30.83], [0.28, 9.2, 30.8], [2.17, 2.25, 30.24], [2.07, 10.6, 30.5], [6.31, 6.45, 30.34], [-2.09, 6.41, 30.51], [3.93, 9.13, 30.13], [0.27, 12.1, 30.2], [-4.79, 8.68, 30.16], [0.71, 4.19, 30.14], [-5.08, 5.87, 29.5], [-2.49, 12.03, 29.38], [1.03, 6.98, 29.54], [6.82, 9.39, 29.63], [-1.63, 7.71, 29.48], [4.93, 6.13, 29.31], [-0.69, 15.23, 29.31], [-2.53, 5.19, 29.3], [-0.94, 3.23, 28.92], [1.11, 13.88, 28.96], [-3.08, 9.67, 28.94], [3.11, 7.35, 29.01], [-8.23, 8.49, 29.18], [0.01, 8.53, 28.94], [4.2, 4.4, 29.13], [-4.14, 4.3, 29.18], [1.07, 5.33, 28.83], [-0.87, 11.66, 28.92], [-5.12, 7.54, 28.86], [5.22, 9.87, 29.36], [1.66, 9.46, 28.51], [-4.72, 11.1, 28.67], [0.62, 1.77, 28.65], [2.65, 11.99, 28.54], [5.18, 11.28, 28.43], [2.75, 5.26, 28.38], [-0.96, 10.0, 28.6], [-6.81, 7.62, 28.4], [-3.85, 7.87, 27.67], [-0.17, 4.88, 27.64], [0.21, 12.18, 27.56], [-1.85, 6.56, 27.58], [1.6, 10.96, 27.56], [-0.24, 7.83, 27.28]], "relaxed_positions_A": [[4.19, 12.56, 7.58], [-2.09, 6.28, 7.47], [-2.09, 6.28, 10.44], [4.18, 12.56, 10.48], [-4.19, 4.19, 13.41], [-2.09, 6.28, 13.41], [-2.09, 6.28, 16.37], [-4.19, 4.19, 16.37], [-4.19, 4.19, 19.33], [-2.09, 6.28, 19.33], [-2.09, 6.29, 22.16], [4.18, 12.51, 22.25], [4.22, 12.5, 25.08], [-2.18, 6.18, 24.93], [-4.19, 8.37, 7.58], [-2.09, 10.46, 7.47], [-2.09, 10.47, 10.44], [-4.19, 8.37, 10.48], [-4.19, 8.37, 13.41], [-2.09, 10.47, 13.41], [-2.09, 10.47, 16.37], [-4.19, 8.37, 16.37], [-4.19, 8.37, 19.33], [-2.09, 10.47, 19.33], [-2.14, 10.44, 22.36], [-4.21, 8.34, 22.3], [-4.29, 8.36, 25.41], [-2.19, 10.45, 25.34], [0.0, 16.74, 7.58], [-6.28, 10.46, 7.47], [-6.28, 10.47, 10.44], [8.37, 8.37, 10.48], [0.0, 0.0, 13.41], [2.09, 2.09, 13.41], [2.09, 2.09, 16.37], [0.0, 0.0, 16.37], [0.0, 0.0, 19.33], [2.09, 2.09, 19.33], [-6.27, 10.46, 22.32], [0.01, 16.72, 22.33], [-8.27, 8.37, 25.3], [2.09, 2.1, 25.23], [0.0, 4.19, 7.58], [2.09, 6.28, 7.47], [2.09, 6.28, 10.44], [-0.0, 4.19, 10.48], [0.0, 4.19, 13.41], [2.09, 6.28, 13.41], [2.09, 6.28, 16.37], [0.0, 4.19, 16.37], [0.0, 4.19, 19.33], [2.09, 6.28, 19.33], [2.1, 6.28, 22.31], [0.02, 4.21, 22.3], [0.15, 4.26, 25.39], [2.23, 6.4, 25.23], [0.0, 8.37, 7.58], [2.09, 10.46, 7.47], [2.09, 10.47, 10.44], [-0.0, 8.37, 10.48], [0.0, 8.37, 13.41], [2.09, 10.47, 13.41], [2.09, 10.47, 16.37], [0.0, 8.37, 16.37], [0.0, 8.37, 19.33], [2.09, 10.47, 19.33], [2.05, 10.47, 22.21], [0.0, 8.39, 22.26], [0.01, 8.36, 25.23], [2.14, 10.47, 25.31], [0.0, 12.56, 7.58], [2.09, 14.65, 7.47], [-6.28, 6.28, 10.44], [-0.0, 12.56, 10.48], [0.0, 12.56, 13.41], [2.09, 14.65, 13.41], [-6.28, 6.28, 16.37], [0.0, 12.56, 16.37], [0.0, 12.56, 19.33], [2.09, 14.65, 19.33], [2.09, 14.64, 22.35], [-0.01, 12.54, 22.31], [-0.17, 12.59, 25.29], [2.09, 14.5, 25.36], [-4.19, 12.56, 7.58], [-2.09, 14.65, 7.47], [-2.09, 14.65, 10.44], [4.18, 4.19, 10.48], [4.19, 4.19, 13.41], [6.28, 6.28, 13.41], [6.28, 6.28, 16.37], [4.19, 4.19, 16.37], [4.19, 4.19, 19.33], [6.28, 6.28, 19.33], [-2.08, 14.64, 22.33], [4.19, 4.2, 22.3], [4.13, 4.17, 25.27], [6.27, 6.32, 25.37], [4.19, 8.37, 7.58], [6.28, 10.46, 7.47], [-2.09, 2.09, 10.44], [4.18, 8.37, 10.48], [4.19, 8.37, 13.41], [6.28, 10.47, 13.41], [6.28, 10.47, 16.37], [4.19, 8.37, 16.37], [4.19, 8.37, 19.33], [6.28, 10.47, 19.33], [-2.01, 2.11, 22.33], [4.21, 8.42, 22.23], [4.32, 8.36, 25.03], [-2.03, 2.09, 25.39], [-4.16, 11.18, 48.43], [2.15, 2.46, 48.54], [-2.38, 7.62, 48.11], [-3.89, 8.5, 48.52], [0.31, 3.68, 48.41], [0.51, 12.57, 48.36], [3.2, 5.68, 47.81], [-2.66, 3.41, 47.73], [1.04, 15.49, 47.65], [-1.6, 9.33, 47.72], [6.74, 7.97, 47.43], [-3.25, 6.14, 47.48], [-0.71, 7.02, 47.64], [-2.44, 13.33, 47.33], [-0.91, 11.67, 47.17], [1.03, 5.39, 47.16], [5.34, 9.64, 46.98], [-5.21, 7.43, 47.04], [-0.01, 8.55, 46.87], [0.01, 0.08, 46.95], [-4.06, 4.29, 46.97], [-4.06, 12.61, 47.16], [1.05, 13.75, 47.28], [-0.99, 3.37, 47.23], [3.33, 6.8, 46.5], [-3.33, 9.85, 47.33], [-6.65, 9.43, 46.92], [3.51, 11.03, 46.75], [0.79, 10.08, 46.68], [2.45, 3.56, 46.68], [-3.21, 11.2, 46.2], [2.78, 13.64, 46.71], [-0.84, 1.77, 46.53], [1.64, 7.43, 46.39], [4.42, 7.96, 45.91], [-0.03, 13.45, 45.87], [-3.53, 8.48, 45.95], [-0.65, 4.56, 45.93], [-2.05, 6.39, 45.55], [-1.96, 14.78, 45.85], [2.16, 10.61, 45.72], [2.07, 2.24, 45.59], [-0.7, 8.29, 45.22], [-3.45, 4.55, 45.26], [4.15, 5.37, 45.42], [-0.09, 16.27, 45.24], [-0.91, 11.22, 44.68], [1.5, 5.32, 44.66], [-5.66, 7.52, 44.72], [5.24, 10.06, 44.7], [0.82, 2.66, 44.43], [2.56, 9.37, 44.46], [-5.06, 10.19, 44.44], [1.76, 11.9, 44.5], [-1.02, 1.19, 44.04], [1.08, 7.5, 44.03], [-3.06, 11.71, 44.1], [-5.23, 5.37, 44.07], [-4.14, 8.57, 44.14], [0.05, 12.73, 44.14], [0.03, 4.34, 44.08], [4.24, 8.56, 44.07], [-3.1, 3.31, 44.06], [3.12, 5.4, 44.01], [-1.02, 9.6, 44.07], [-7.28, 7.47, 44.05], [-0.79, 6.0, 43.69], [5.9, 7.73, 43.71], [-3.32, 6.88, 43.74], [-1.67, 13.55, 43.76], [1.03, 14.22, 43.42], [-1.47, 3.37, 43.44], [-2.66, 9.56, 43.45], [3.21, 7.05, 43.43], [-7.65, 8.7, 42.86], [3.54, 4.19, 42.86], [4.06, 12.05, 42.86], [0.21, 9.22, 42.86], [2.13, 2.26, 42.58], [2.13, 10.63, 42.58], [6.32, 6.44, 42.58], [-2.05, 6.45, 42.58], [4.06, 9.22, 42.29], [0.2, 12.04, 42.29], [-4.83, 8.71, 42.29], [0.72, 4.18, 42.29], [-5.13, 5.86, 41.68], [-2.64, 11.74, 41.68], [1.02, 7.03, 41.68], [6.91, 9.52, 41.69], [-1.64, 7.72, 41.43], [5.05, 6.03, 41.43], [-0.78, 15.24, 41.43], [-2.47, 5.17, 41.43], [-1.01, 3.3, 41.06], [1.09, 13.77, 41.07], [-3.1, 9.59, 41.06], [3.17, 7.49, 41.07], [0.04, 0.17, 41.07], [0.04, 8.54, 41.07], [4.22, 4.35, 41.06], [-4.15, 4.35, 41.06], [1.08, 5.39, 41.06], [-1.0, 11.69, 41.07], [-5.19, 7.5, 41.06], [5.27, 9.58, 41.06], [1.72, 9.35, 40.69], [-4.97, 11.05, 40.69], [0.86, 1.84, 40.7], [2.55, 11.91, 40.69], [5.21, 11.22, 40.45], [2.72, 5.34, 40.44], [-0.94, 10.05, 40.45], [-6.83, 7.56, 40.44], [-3.98, 7.85, 39.84], [-0.13, 5.04, 39.84], [4.9, 8.37, 39.84], [-0.64, 12.89, 39.84], [6.32, 6.45, 39.55], [-2.05, 6.45, 39.55], [2.13, 2.26, 39.55], [2.13, 10.63, 39.55], [7.73, 8.38, 39.27], [-3.46, 12.89, 39.27], [-3.98, 5.03, 39.27], [-0.13, 7.86, 39.27], [-0.94, 2.85, 38.66], [1.55, 13.7, 38.66], [2.72, 7.56, 38.66], [-3.16, 10.04, 38.66], [0.85, 11.04, 38.41], [-5.82, 9.36, 38.41], [3.41, 10.22, 38.41], [1.71, 3.53, 38.41], [-1.01, 9.59, 38.04], [-7.29, 7.49, 38.04], [-3.1, 3.3, 38.04], [3.18, 5.4, 38.04], [4.23, 8.54, 38.04], [0.04, 4.35, 38.04], [0.04, 12.72, 38.04], [-4.15, 8.54, 38.04], [-3.11, 11.68, 38.04], [-5.19, 5.4, 38.04], [-1.0, 1.21, 38.04], [1.08, 7.5, 38.04], [-0.78, 14.41, 37.67], [-2.47, 7.72, 37.67], [5.04, 6.86, 37.67], [-1.64, 5.17, 37.67], [1.02, 5.85, 37.42], [-1.47, 11.75, 37.42], [5.73, 9.52, 37.42], [-5.13, 7.04, 37.42], [0.72, 8.7, 36.81], [3.54, 12.56, 36.81], [-4.32, 12.05, 36.82], [0.21, 0.84, 36.82], [2.13, 10.63, 36.53], [2.13, 2.26, 36.53], [-2.05, 6.44, 36.53], [6.32, 6.45, 36.53], [-4.31, 9.22, 36.25], [0.2, 3.67, 36.25], [3.55, 8.71, 36.25], [0.72, 12.56, 36.25], [3.25, 5.86, 35.64], [-2.64, 3.37, 35.64], [1.02, 15.4, 35.64], [-1.46, 9.52, 35.64], [6.73, 7.72, 35.39], [-3.33, 6.03, 35.39], [-0.78, 6.86, 35.39], [-2.47, 13.54, 35.39], [-1.01, 11.68, 35.02], [1.09, 5.4, 35.02], [5.28, 9.59, 35.02], [-5.2, 7.49, 35.02], [0.04, 8.54, 35.02], [0.04, 0.17, 35.02], [-4.15, 4.35, 35.02], [4.23, 4.35, 35.02], [1.08, 13.76, 35.02], [-1.0, 3.31, 35.02], [3.18, 7.5, 35.02], [-3.1, 9.58, 35.02], [-6.65, 9.35, 34.65], [3.4, 11.05, 34.65], [0.86, 10.21, 34.65], [2.55, 3.53, 34.65], [-3.17, 11.22, 34.4], [2.72, 13.71, 34.4], [-0.94, 1.67, 34.4], [1.54, 7.56, 34.4], [4.39, 7.85, 33.79], [-0.13, 13.41, 33.79], [-3.47, 8.37, 33.79], [-0.64, 4.52, 33.79], [-2.05, 6.45, 33.51], [6.32, 6.45, 33.51], [2.13, 10.63, 33.51], [2.13, 2.26, 33.51], [-0.65, 8.38, 33.23], [-3.46, 4.52, 33.22], [4.39, 5.03, 33.22], [-0.13, 16.23, 33.22], [-0.93, 11.22, 32.6], [1.53, 5.33, 32.63], [-5.64, 7.55, 32.66], [5.22, 10.02, 32.59], [0.85, 2.68, 32.35], [2.57, 9.36, 32.37], [-4.97, 10.21, 32.35], [1.71, 11.91, 32.38], [-0.96, 1.22, 32.04], [1.06, 7.46, 32.0], [-3.1, 11.67, 32.03], [-5.21, 5.41, 32.05], [-4.16, 8.56, 31.97], [0.03, 12.75, 31.98], [0.06, 4.33, 31.97], [4.22, 8.49, 32.03], [-3.08, 3.3, 32.05], [3.17, 5.39, 32.03], [-0.99, 9.58, 31.98], [-7.27, 7.49, 32.04], [-0.8, 5.99, 31.64], [5.88, 7.7, 31.6], [-3.36, 6.84, 31.66], [-1.63, 13.58, 31.6], [1.06, 14.24, 31.38], [-1.49, 3.35, 31.33], [-2.64, 9.56, 31.36], [3.21, 7.03, 31.39], [-7.61, 8.72, 30.87], [3.56, 4.19, 30.84], [4.04, 11.97, 30.85], [0.28, 9.2, 30.81], [2.17, 2.26, 30.24], [2.06, 10.62, 30.5], [6.32, 6.45, 30.36], [-2.09, 6.42, 30.52], [3.94, 9.15, 30.14], [0.26, 12.1, 30.2], [-4.79, 8.68, 30.17], [0.71, 4.2, 30.15], [-5.09, 5.87, 29.5], [-2.49, 12.02, 29.4], [1.04, 6.98, 29.54], [6.82, 9.39, 29.63], [-1.62, 7.71, 29.49], [4.93, 6.13, 29.32], [-0.69, 15.23, 29.32], [-2.54, 5.2, 29.31], [-0.94, 3.24, 28.93], [1.1, 13.89, 28.95], [-3.08, 9.67, 28.95], [3.13, 7.34, 29.03], [-8.24, 8.5, 29.19], [0.01, 8.53, 28.94], [4.2, 4.4, 29.15], [-4.15, 4.31, 29.19], [1.07, 5.33, 28.83], [-0.87, 11.67, 28.92], [-5.13, 7.54, 28.86], [5.23, 9.86, 29.34], [1.66, 9.47, 28.52], [-4.72, 11.1, 28.68], [0.63, 1.78, 28.67], [2.65, 11.99, 28.55], [5.18, 11.29, 28.45], [2.76, 5.27, 28.39], [-0.97, 10.01, 28.6], [-6.82, 7.63, 28.4], [-3.85, 7.88, 27.67], [-0.17, 4.89, 27.65], [0.21, 12.19, 27.56], [-1.85, 6.57, 27.59], [1.6, 10.97, 27.56], [-0.24, 7.83, 27.28]], "largest_force_eV_per_A": 0.044}, "notes_on_the_results": {"warnings": ["Y₃Al₅O₁₂'s bare levels, and so the dipole, are those of its partly filled plane, and may be far from a real surface's. So may the line-up, where the crystals hardly bond."]}, "run_times": ["structure search with the learned potential PET-MAD and D3 (392 atoms): 1,579 s on 16 vCPUs (AMD EPYC).", "r²SCAN+rVV10 potentials and edges of a bulk crystal in our DFT code, 2 runs (2 to 80 atoms): 9 to 13 s each on 16 vCPUs (AMD EPYC).", "HSE06 band edges of a bulk crystal in our DFT code (2 atoms): 5 s on 16 vCPUs (AMD EPYC).", "HSE06 band edges of a bulk crystal in our DFT code (80 atoms): 28 s on 60 vCPUs (AMD EPYC).", "r²SCAN+rVV10 relaxation of a slab in our DFT code, 3 runs (112 to 392 atoms): 150 to 3,056 s each on 16 vCPUs (AMD EPYC, Intel Xeon).", "r²SCAN+rVV10 single point of a slab in our DFT code, 3 runs (112 to 392 atoms): 98 to 825 s each on 16 vCPUs (AMD EPYC)."]}